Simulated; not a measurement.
{"solid": "TaO2", "about": "A crystal that was tested as a rival to conductors in their atomic layer deposition. It may be unstable, or no solid at these temperatures. It was relaxed from 2 structures of databases, of which the lowest goes on, with no shaking. No other forms were searched, so this needn't be the lowest or the usual one.", "method": "Plane-wave PAW DFT, with no Hubbard U or spin–orbit coupling. rev-vdW-DF2 made the structures, and the other functionals are single points on those. Each energy had a search for lower electronic states, and is extrapolated to no smearing. optB88-vdW is close kin to rev-vdW-DF2, so their agreement shows little, and RPBE has no dispersion, which leaves layered and molecular crystals strained or unbound. Every functional's thermal terms come from rev-vdW-DF2's harmonic phonons (by phonopy), at a fixed volume, with no electronic, magnetic or configurational entropy. Melting, sublimation and other changes of phase are ignored.", "lab_check": "This sort of solid hasn't been checked against measurements here.", "formation_in_eV_an_atom": {"from": "solid Ta and O₂ as an ideal gas at 1 bar", "static_energy": {"rev-vdW-DF2": -2.751, "r²SCAN+rVV10": -2.89, "optB88-vdW": -2.86, "RPBE": -2.389}, "agreement_on_that": "The methods agree on the sign, and range over 0.50 eV an atom, or 18% of their mean.", "enthalpy_at_298_K": {"rev-vdW-DF2": -2.741, "r²SCAN+rVV10": -2.88, "optB88-vdW": -2.85, "RPBE": -2.379}, "free_energy_at_200_°C": {"rev-vdW-DF2": -2.442, "r²SCAN+rVV10": -2.58, "optB88-vdW": -2.55, "RPBE": -2.08}, "free_energy_at_300_°C": {"rev-vdW-DF2": -2.38, "r²SCAN+rVV10": -2.518, "optB88-vdW": -2.489, "RPBE": -2.018}, "free_energy_at_400_°C": {"rev-vdW-DF2": -2.319, "r²SCAN+rVV10": -2.458, "optB88-vdW": -2.428, "RPBE": -1.957}}, "in_rev-vdW-DF2": {"space_group": "I4_1/a (88)", "volume_in_Å³_an_atom": 11.8, "shortest_distances_in_Å": {"O–O": 2.698, "O–Ta": 1.958, "Ta–Ta": 2.709}, "structure": {"cell": {"a_Å": 6.01, "b_Å": 10.162, "c_Å": 10.162, "alpha": 95.017, "beta": 107.201, "gamma": 72.799}, "fractional_positions": "Ta 0.7238 0.0072 0.2565; Ta 0.2173 0.7565 0.4928; Ta 0.4809 0.2435 0.5072; Ta 0.4745 0.9928 0.7435; Ta 0.0262 0.4928 0.2435; Ta 0.5327 0.7435 0.0072; Ta 0.2691 0.2565 0.9928; Ta 0.2755 0.5072 0.7565; Ta 0.2777 0.9864 0.2412; Ta 0.7865 0.7412 0.5136; Ta 0.0141 0.2588 0.4864; Ta 0.0229 0.0136 0.7588; Ta 0.4723 0.5136 0.2588; Ta 0.9635 0.7588 0.9864; Ta 0.7359 0.2412 0.0136; Ta 0.7271 0.4864 0.7412; O 0.2464 0.1360 0.3878; O 0.6086 0.8878 0.3640; O 0.1323 0.1122 0.6360; O 0.9946 0.8640 0.6122; O 0.5036 0.3640 0.1122; O 0.1414 0.6122 0.1360; O 0.6177 0.3878 0.8640; O 0.7554 0.6360 0.8878; O 0.7496 0.1497 0.3987; O 0.1009 0.8987 0.3503; O 0.6493 0.1013 0.6497; O 0.5006 0.8503 0.6013; O 0.0004 0.3503 0.1013; O 0.6491 0.6013 0.1497; O 0.1007 0.3987 0.8503; O 0.2494 0.6497 0.8987; O 0.2297 0.3644 0.6097; O 0.3700 0.1097 0.1356; O 0.3440 0.8903 0.8644; O 0.9844 0.6356 0.3903; O 0.5203 0.1356 0.8903; O 0.3800 0.3903 0.3644; O 0.4060 0.6097 0.6356; O 0.7656 0.8644 0.1097; O 0.7594 0.3450 0.5988; O 0.9106 0.0988 0.1550; O 0.8544 0.9012 0.8450; O 0.5056 0.6550 0.4012; O 0.9906 0.1550 0.9012; O 0.8394 0.4012 0.3450; O 0.8956 0.5988 0.6550; O 0.2444 0.8450 0.0988"}, "other_forms": [{"space_group": "P4_2/mnm (136)", "higher_by_eV_an_atom": 0.021}], "phonons": {"atoms_in_the_supercell": 96, "highest_in_cm⁻¹_with_no_LO–TO_splitting": 761, "zero_point_energy_in_eV_an_atom": 0.064, "entropy_at_298_K_in_J/K_a_mole_of_formula_units": 63.1}}, "Kohn–Sham_gap_in_eV_on_the_k-mesh,_which_can_miss_the_band_edges_or_a_crossing": {"rev-vdW-DF2": 0.46, "r²SCAN+rVV10": 0.72, "optB88-vdW": 0.48, "RPBE": 0.51}, "run_times": ["rev-vdW-DF2 relaxation of a crystal, 2 runs (6 to 48 atoms): 6 to 44 s each on 16 vCPUs (AMD EPYC).", "rev-vdW-DF2 single point, with a search for lower electronic states, 2 runs (6 to 48 atoms): 12 to 254 s each on 16 vCPUs (AMD EPYC).", "r²SCAN+rVV10 single point, with a search for lower electronic states (48 atoms): 428 s on 16 vCPUs (AMD EPYC).", "optB88-vdW single point, with a search for lower electronic states (48 atoms): 141 s on 16 vCPUs (AMD EPYC).", "RPBE single point, with a search for lower electronic states (48 atoms): 137 s on 16 vCPUs (AMD EPYC).", "rev-vdW-DF2 forces for phonopy's finite displacements, in the DFT code (96 atoms): 2,601 s on 16 vCPUs (AMD EPYC)."]}